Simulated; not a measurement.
{"material": "Fd-3m LaRu₂(100) on P-42₁m BaTe₃(001)", "family": "metals on semiconductors and insulators", "design": {"substrate": "BaTe3", "film": "LaRu2", "fit": 1}, "method": "One abrupt interface between two stoichiometric slabs in vacuum, at 0 K, with the film strained to the substrate. Indices are on the axes of each space group's standard setting. Each crystal was relaxed beforehand in r²SCAN+rVV10 in VASP. The learned potential PET-MAD ranked its faces and endings, and with D3 chose the arrangement, and but for magnetic metals and some other magnets set the film's thinning and inner displacements and each slab's far face, which DFT holds as they are. r²SCAN+rVV10 in our DFT code (PAW, 480 eV, dipole correction) relaxed up to 6 Å on each side of the interface, and the same atoms of each slab alone, for up to three pairs of endings. The values are those of the pair with the highest work of separation less the cost of its two cuts, which is the potential's less what the bare slabs gain in DFT. Band edges are those of the unstrained bulk crystals in HSE06, plus any spin–orbit shift from r²SCAN in VASP, lined up by the atoms' potentials in each slab's middle, and followed to the interface along any field there.", "check_against_measurements": {"summary": "The barriers were compared with published measurements on 249 pairs, whatever face was measured and with a pair's two barriers related by its measured gap, and were 0.45 eV off for electrons and 0.53 for holes (root mean square), with the largest misses on wide gaps. Their differences between two substrates under one metal beat predicting none, though for electrons only narrowly without the gaps of over 5 eV, but those between two metals on one substrate didn't: they were 0.44 eV off against 0.38, though 70% of those measured at 0.2 eV or more had the right sign. The works were compared with those of 62 pairs, mostly from liquid drops on ceramics or glass and then raised by 28% (the median by which the solid metals' calculated surface energies exceed their liquids' measured surface tensions), and were 0.76 J/m² too high on average, most of all on nitrides, SiC and diamond, and their differences were worse than predicting none (1.04 against 0.54 J/m²). The dipole is unchecked. Where two metals' barriers were calculated to differ by 0.65 eV or more, the measured difference was typically a third of that, so a ranking of metals is the calculation's, and may not hold in real contacts. The 25 electron barriers that were calculated at 0.6 eV or less, with 1.5 eV or more for holes, were 0.5 eV too low on average. About a fifth of the library was added after this comparison: most of its magnets, ordered alloys and semimetals, every crystal of over 24 atoms, and those with Pr, Nd or a noble gas. Eleven electron barriers with those metals, seven of them Cr's, were then 0.77 eV off, or 0.43 without Cr on BN, which was 2.2 eV too low. Three more were stopped unfinished.", "properties": {"electron barrier": {"bar": "missed, with an error in a change of substrate of 0.63 eV, against a bar of 0.40 and 1.31 for predicting no change", "least_change_taken_as_resolved": "0.65 eV"}, "hole barrier": {"bar": "missed, with an error in a change of substrate of 0.80 eV, against a bar of 0.40 and 1.71 for predicting no change", "least_change_taken_as_resolved": "0.8 eV"}}, "failed": {"a barrier's change between two metals on one substrate": "an error of 0.44 eV, against a bar of 0.40 and 0.38 for predicting no change", "work of separation": "an error in a change of 1.04 J/m², against a bar of 0.45 and 0.54 for predicting no change"}}, "known_limit": "Against measurements of liquid metals on crystals with a gap, this method's works of separation did worse than predicting no change. They are those of ideal, clean faces, and can be many times the measured ones, above all on diamond, SiC and nitrides.", "warnings": ["Nothing tests how far the two crystals would react in time, or whether this interface could be grown. Other faces, endings or oxygen contents can give very different values."], "caution": "Some of these results are doubtful; see the notes after them.", "substrate": {"formula": "BaTe3", "space_group": "P-42_1m", "lattice_lengths_A": [7.971, 7.971, 4.426], "face": "(001)", "cells_in_the_ending": 1, "outer_planes_before_relaxing": "Te₂, Te at 1.7 Å, Ba₂ at 2.2 Å, Te at 2.7 Å (the cut goes through a plane of Te₄, and leaves it partly filled, with Te₂)", "on_the_relaxed_bare_face": "each element's outermost atom lies at a depth of 0.0 Å for Te and 2.0 Å for Ba", "hse06_gap_eV": 1.38, "r2scan_rvv10_gap_without_spin_orbit_coupling_eV": 1.07, "spin_orbit_coupling_included": true, "bare_ionisation_energy_eV": 6.11, "bare_electron_affinity_eV": 4.73}, "film": {"formula": "LaRu2", "space_group": "Fd-3m", "lattice_lengths_A": [7.657, 7.657, 7.657], "face": "(100)", "cells_in_the_ending": 1, "outer_planes_before_relaxing": "Ru₂, La at 1.0 Å, Ru₂ at 1.9 Å, La at 2.9 Å", "on_the_relaxed_bare_face": "each element's outermost atom lies at a depth of 0.0 Å for Ru and 0.0 Å for La", "note": "The lattice lengths are the unstrained crystal's, and the bare levels the strained film's.", "bare_work_function_eV": 3.78}, "fit": "2 cells of LaRu₂(100) on 1 of BaTe₃(001), with [010] along [100], in 63.5 Å² and 82 atoms; the film is strained by +4.1% and +4.1% in the plane and −7.7% along its normal", "values": {"electron_barrier_eV": 0.46, "hole_barrier_eV": 0.92, "work_of_separation_J_per_m2": 2.25, "shortest_distance_across_A": 2.62, "interface_dipole_eV": -1.41}, "standard_errors": {"work_of_separation_J_per_m2": 0.07, "electron_barrier_eV": 0.38, "hole_barrier_eV": 0.38, "interface_dipole_eV": 0.92}, "definitions": {"electron_barrier_eV": "The substrate's conduction edge less the Fermi level.", "hole_barrier_eV": "The Fermi level less the substrate's valence edge.", "work_of_separation_J_per_m2": "The energy to part the interface into two relaxed slabs, with the film still strained.", "shortest_distance_across_A": "The shortest distance between an atom of the substrate and one of the film.", "interface_dipole_eV": "How far joining raises the film's levels against the substrate's, from where a common vacuum level puts them.", "standard_errors": "Rough allowances for tied endings, a field in a slab, charge in r²SCAN's bands or a semimetal's gap on the k-mesh. They aren't statistical, and leave out the method's own error."}, "search": ["the learned potential PET-MAD, with D3's dispersion, relaxed 48 placings of 3 pairs of endings, and has a work of separation of 2.21 J/m² for this one", "BaTe₃ ends, before relaxing and in one cell of its face, in Te₂, Te at 1.7 Å, Ba₂ at 2.2 Å, Te at 2.7 Å (the cut goes through a plane of Te₄, and leaves it partly filled, with Te₂)", "LaRu₂ ends, before relaxing and in one cell of its face, in Ru₂, La at 1.0 Å, Ru₂ at 1.9 Å, La at 2.9 Å"], "other_endings": ["in the same DFT with LaRu₂ ending in La, Ru₂ at 1.0 Å, La at 1.9 Å, Ru₂ at 2.9 Å, which ranks 0.12 J/m² behind: electron barrier 1.21 eV, hole barrier 0.17 eV, dipole −3.25 eV and work of separation 2.10 J/m², with a bare work function of 2.69 eV for LaRu₂ and Ru–Te nearest across (its joined cell's furthest atom, of Te, moved 2.28 Å; less sure, for a field in a slab, a rearranged joined cell, a rearranged bare slab and the start of a reaction or of mixing)", "in the same DFT with LaRu₂ ending in Ru, La at 1.0 Å, Ru₂ at 1.9 Å, La at 2.9 Å (the cut goes through a plane of Ru₂, and leaves it partly filled, with Ru), which ranks 0.17 J/m² behind: electron barrier 1.35 eV, hole barrier 0.04 eV, dipole −2.63 eV and work of separation 2.04 J/m², with a bare work function of 3.45 eV for LaRu₂ and Ru–Te nearest across (its joined cell's furthest atom, of Te, moved 2.30 Å; less sure, for a field in a slab, a rearranged joined cell, a rearranged bare slab and the start of a reaction or of mixing)", "another pair of endings ties with the first, in this ranking or in the potential's alone, so its values could have come first"], "bonding": "shortest distance across 2.62 Å (Ru–Te, the film's atom first); contacts within 1.17 times their covalent radii and 0.7 Å of both atoms' shortest: Ru–Te 12.6 per nm² at 2.62–2.76 Å, La–Te 4.7 per nm² at 3.23–3.30 Å", "structure": {"cell_A": [[7.971, 0.0, 0.0], [0.0, 7.971, 0.0], [0.0, 0.0, 48.0]], "symbols": "Te Te Te Ba Ba Te Te Te Te Te Te Ba Ba Te Te Te Te Te Te Ba Ba Te Te Te Te Te Te Ba Ba Te Te Te Te Te Te Ba Ba Te Te Te La Ru Ru La Ru Ru La Ru Ru La Ru Ru La Ru Ru La Ru Ru La Ru Ru La Ru Ru La Ru Ru La Ru Ru La Ru Ru La Ru Ru La Ru Ru La Ru Ru", "substrate_atoms": 40, "positions_from_the_learned_potential_A": [[1.58, 5.58, 6.7], [6.37, 2.4, 6.7], [7.96, 3.99, 8.35], [7.97, 0.02, 8.78], [3.98, 4.0, 8.78], [3.99, 0.01, 9.55], [2.31, 1.67, 11.05], [5.65, 6.31, 11.04], [1.64, 5.63, 11.09], [6.32, 2.35, 11.09], [0.0, 3.99, 12.71], [0.0, 0.0, 13.25], [3.99, 3.99, 13.25], [3.99, 0.0, 13.79], [2.38, 1.6, 15.45], [5.59, 6.37, 15.45], [1.6, 5.59, 15.48], [6.37, 2.38, 15.48], [0.0, 3.99, 17.14], [0.0, 0.0, 17.68], [3.99, 3.99, 17.68], [3.99, 0.0, 18.21], [2.38, 1.6, 19.87], [5.59, 6.37, 19.87], [1.6, 5.59, 19.91], [6.37, 2.38, 19.91], [0.0, 3.99, 21.57], [0.0, 0.0, 22.1], [3.99, 3.99, 22.1], [3.99, 0.0, 22.64], [2.41, 1.64, 24.34], [5.63, 6.4, 24.34], [1.68, 5.66, 24.16], [6.35, 2.36, 24.26], [0.07, 4.04, 25.79], [7.9, 0.2, 26.45], [4.17, 3.92, 26.44], [2.41, 6.4, 27.82], [1.98, 2.19, 28.62], [6.17, 5.96, 28.59], [4.04, 4.03, 41.3], [1.64, 3.77, 40.18], [7.77, 5.61, 40.17], [6.79, 2.8, 39.49], [3.81, 3.78, 38.53], [5.69, 5.68, 38.69], [0.86, 4.82, 37.6], [5.86, 3.81, 36.78], [7.82, 1.86, 36.78], [6.85, 6.83, 35.9], [7.86, 3.84, 34.99], [5.84, 1.86, 35.01], [4.83, 4.83, 34.06], [1.77, 3.89, 33.17], [7.88, 5.74, 33.17], [6.83, 2.83, 32.35], [7.71, 7.84, 31.32], [6.06, 6.03, 31.33], [0.82, 4.81, 30.17], [5.86, 3.58, 29.77], [7.58, 1.85, 29.78], [0.06, 0.05, 41.3], [5.63, 7.76, 40.18], [3.78, 1.63, 40.17], [2.81, 6.79, 39.49], [7.79, 7.77, 38.53], [1.7, 1.7, 38.69], [4.84, 0.84, 37.6], [1.88, 7.79, 36.78], [3.83, 5.85, 36.78], [2.86, 2.84, 35.9], [3.87, 7.82, 34.99], [1.86, 5.84, 35.01], [0.86, 0.82, 34.07], [5.74, 7.88, 33.12], [3.92, 1.72, 33.13], [2.86, 6.81, 32.27], [3.87, 3.72, 31.32], [2.07, 2.07, 31.35], [4.75, 0.75, 29.97], [1.66, 7.85, 29.9], [3.87, 5.62, 29.87]], "relaxed_positions_A": [[1.58, 5.58, 6.7], [6.37, 2.4, 6.7], [7.96, 3.99, 8.35], [7.97, 0.02, 8.78], [3.98, 4.0, 8.78], [3.99, 0.01, 9.55], [2.31, 1.67, 11.05], [5.65, 6.31, 11.04], [1.64, 5.63, 11.09], [6.32, 2.35, 11.09], [0.0, 3.99, 12.71], [0.0, 0.0, 13.25], [3.99, 3.99, 13.25], [3.99, 0.0, 13.79], [2.38, 1.6, 15.45], [5.59, 6.37, 15.45], [1.6, 5.59, 15.48], [6.37, 2.38, 15.48], [0.0, 3.99, 17.14], [0.0, 0.0, 17.68], [3.99, 3.99, 17.68], [3.99, 0.0, 18.21], [2.38, 1.6, 19.87], [5.59, 6.37, 19.87], [1.6, 5.59, 19.91], [6.37, 2.38, 19.91], [0.0, 3.99, 21.57], [0.0, 0.0, 22.1], [3.99, 3.99, 22.1], [3.99, 0.0, 22.64], [2.42, 1.62, 24.33], [5.6, 6.41, 24.33], [1.62, 5.61, 24.23], [6.34, 2.36, 24.29], [0.02, 4.0, 25.86], [7.91, 0.21, 26.52], [4.19, 3.92, 26.52], [2.38, 6.36, 27.93], [2.02, 2.23, 28.77], [6.23, 6.0, 28.77], [3.97, 3.99, 41.42], [1.57, 3.73, 40.3], [7.7, 5.57, 40.29], [6.73, 2.76, 39.61], [3.74, 3.74, 38.65], [5.62, 5.64, 38.8], [0.79, 4.78, 37.71], [5.8, 3.77, 36.89], [7.75, 1.82, 36.89], [6.78, 6.79, 36.01], [7.79, 3.8, 35.1], [5.77, 1.82, 35.12], [4.72, 4.74, 34.24], [1.68, 3.76, 33.29], [7.75, 5.66, 33.3], [6.77, 2.78, 32.46], [7.71, 7.86, 31.43], [6.0, 6.04, 31.52], [0.81, 4.78, 30.35], [5.79, 3.6, 29.9], [7.59, 1.79, 29.9], [-0.01, 0.01, 41.42], [5.56, 7.72, 40.3], [3.72, 1.59, 40.29], [2.74, 6.75, 39.61], [7.73, 7.73, 38.65], [1.63, 1.66, 38.8], [4.78, 0.8, 37.71], [1.81, 7.75, 36.89], [3.77, 5.81, 36.89], [2.79, 2.8, 36.01], [3.8, 7.78, 35.1], [1.79, 5.8, 35.12], [0.75, 0.74, 34.24], [5.65, 7.76, 33.25], [3.79, 1.66, 33.26], [2.77, 6.75, 32.42], [3.89, 3.72, 31.43], [2.07, 2.02, 31.52], [4.72, 0.73, 30.15], [1.61, 7.86, 29.94], [3.88, 5.59, 29.93]], "largest_force_eV_per_A": 0.062}, "notes_on_the_results": {"warnings": ["BaTe₃'s bare levels, and so the dipole, are those of its partly filled plane, and may be far from a real surface's. So may the line-up, where the crystals hardly bond.", "The joined cell has rearranged, moving an atom of Te in BaTe₃ by 2.4 Å, and another search could end elsewhere.", "The crystals have begun to react or mix, and the values include that. These atoms have lost at least half of their shortest bonds to their own crystal, and are bonded to the other: 3 Te of BaTe₃ (from Te to Ru)."]}, "run_times": ["structure search with the learned potential PET-MAD and D3 (82 atoms): 211 s on 16 vCPUs (AMD EPYC).", "r²SCAN+rVV10 potentials and edges of a bulk crystal in our DFT code (8 atoms): 6 s on 16 vCPUs (AMD EPYC).", "HSE06 band edges of a bulk crystal in our DFT code (8 atoms): 32 s on 16 vCPUs (Intel Xeon).", "r²SCAN+rVV10 relaxation of a slab in our DFT code, 7 runs (40 to 82 atoms): 61 to 683 s each on 16 vCPUs (AMD EPYC, Intel Xeon).", "r²SCAN+rVV10 single point of a slab in our DFT code, 7 runs (40 to 82 atoms): 57 to 396 s each on 16 vCPUs (Intel Xeon)."]}